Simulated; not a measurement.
{"series": "Local modes of C_Si in β-Si₃N₄, by charge", "what_changes": "the charge", "about": "These values are gathered from the members' own records, and the series may have further members that aren't given here. A pair of members is compared in the methods that have both. The methods disagree on it if two put it in opposite orders, each by more than any stated margin, and it's otherwise too close to tell if one is within that margin. Signs are counted likewise. A percentage is null where the mean size is within the margin. Agreement between methods doesn't show that they're right.", "quantities": [{"quantity": "the harmonic wavenumber of the highest local vibrational mode of the defect's light atoms and their neighbours, in cm⁻¹", "methods_and_checks": ["Plane-wave PAW DFT in VASP, by finite displacements, in cells of 64 to 224 sites. Each method relaxes the defect itself, on one fixed lattice. A mode counts as local only outside the host's phonon bands, so a defect with none may still vibrate faster than one whose mode lies in a gap between them. Another method's value is for the mode that is highest in r²SCAN, though it may not be that method's own highest. It's r²SCAN's value times their ratio, which may be from a smaller cell or fewer k-points. A small v is a vacancy. For modes of heavier atoms, r²SCAN passed a check against 45 measured lines in semiconductors, with none in an oxide. It found no mode for one. Its harmonic values of the rest were 2.0% off on average and 9% at worst, and its changes between defects in one host were 8% off, with the right sign in 269 of the 270 that were over 3%. HSE06 was about 2% off, and PBEsol and RPBE 3 to 4% too low."], "members": [{"member": "-2", "note": "In r²SCAN it lies in the gap between the host's phonon bands, from 735 to 854 cm⁻¹. The light atom with the largest share is C (13%), which is nearest to N at 1.51 Å and N at 1.52 Å. The defect has another mode, which lies higher and above the bands, but has no value here.", "r²SCAN": 821.0}, {"member": "0", "note": "In r²SCAN it lies in the gap between the host's phonon bands, from 735 to 854 cm⁻¹. The light atom with the largest share is C (45%), which is nearest to N at 1.53 Å and N at 1.54 Å.", "r²SCAN": 783.0, "HSE06": 828.0, "PBEsol": 808.0, "RPBE": 799.0}, {"member": "+1", "note": "In r²SCAN it lies 14% above the host's phonon bands. The light atom with the largest share is C (62%), which is nearest to N at 1.38 Å and N at 1.41 Å.", "r²SCAN": 1273.0, "HSE06": 1305.0, "PBEsol": 1264.0, "RPBE": 1262.0}], "agreement": {"margin": 10.0, "all methods": {"on_each_member's_sign": {"agree": 2, "disagree": 0}, "on_each_pair's_order": {"agree": 1, "disagree": 0}}, "HSE06 against r²SCAN": {"on_each_member's_sign": {"agree": 2, "disagree": 0}, "on_each_pair's_order": {"agree": 1, "disagree": 0}, "mean_difference": 38.5, "mean_absolute_difference_as_percent_of_the_mean_size": 3.7, "mean_absolute_difference_in_changes_between_members_as_percent_of_their_mean_size": 2.7}, "PBEsol against r²SCAN": {"on_each_member's_sign": {"agree": 2, "disagree": 0}, "on_each_pair's_order": {"agree": 1, "disagree": 0}, "mean_difference": 8.0, "mean_absolute_difference_as_percent_of_the_mean_size": 1.7, "mean_absolute_difference_in_changes_between_members_as_percent_of_their_mean_size": 6.9}, "RPBE against r²SCAN": {"on_each_member's_sign": {"agree": 2, "disagree": 0}, "on_each_pair's_order": {"agree": 1, "disagree": 0}, "mean_difference": 2.5, "mean_absolute_difference_as_percent_of_the_mean_size": 1.3, "mean_absolute_difference_in_changes_between_members_as_percent_of_their_mean_size": 5.5}}}]}